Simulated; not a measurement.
{"reaction": "AlF3 + HBr → AlBrF2 + HF", "what": "Protolysis in the gas: the Br of HBr takes the place of F on Al, and that leaves with its H.", "about": "One reaction of two uncharged molecules in the gas. The first is a precursor for atomic layer or chemical vapour deposition, a fragment of one or the product of its earlier exchanges, and the other a co-reactant, etchant, by-product or radical that it may meet. Such reactions run where doses overlap, and are only analogues of those on a surface. The reaction was listed by rule, so the same pair may react faster in another way, and its molecules may never have been made. Each is taken as a monomer, though some, such as BH3 and many of Al's, dimerise. Formulas show which atoms are joined, and no multiple bonds.", "method": {"program": "PySCF 2.15.1, in Gaussian basis sets with density fitting. Elements beyond Kr have scalar-relativistic core potentials, and lighter ones no relativity.", "search": "The learned potential OrbMol-v2 searched each molecule's shapes, conformers and spins. It sought the path from random guesses with the bonds half made, and by drawing the free molecules together, and followed each saddle down on both sides. Isomers of one complex are taken to interconvert freely.", "structures": "The lowest few forms of each molecule and the lowest path's saddles were relaxed in ωB97X-D3(BJ), in def2-TZVP with def2-SVP on C and H. So were that path's intermediates, and the reactants' complex and the deepest one where the potential binds them by over 34 kJ/mol, in one whole spin. That functional also gave the harmonic vibrations (by finite differences), the dipoles, the Mayer bond orders and the Hirshfeld charges, whose free atoms are spherical, spin-restricted Hartree–Fock ones.", "energies": "Single points on those structures in def2-TZVPD, with no counterpoise correction. ωB97M-V is the main method, and each molecule has the spin that is lowest in it. Open shells are unrestricted, and so is a singlet saddle, pair's complex or molecule with a partly filled d shell, where ωB97X-D3(BJ) finds that lower. Those states were tested for stability only in that functional, from which the others start. The d⁰ molecules of Cr, Ru and Os were tested too, unless a doubt says otherwise, but are taken as open shells only where all four functionals prefer that by 8 kJ/mol or more, since exact exchange favours it. Other singlet molecules are restricted and untested. r²SCAN has no exact exchange, and usually puts barriers too low. Spin–orbit coupling is left out, but for the levels of free O, OH and halogen atoms, which are from separate first-order PBE0 runs in our DFT code.", "CCSD(T)": "On restricted Hartree–Fock orbitals with a frozen core, in def2-TZVPP, plus MP2's change on going to def2-QZVPP. It isn't extrapolated to a complete basis. Transition metals' outer s and p shells, and the d shells of Ga to Br and In to I, are correlated in these valence bases with no counterpoise correction, which overbinds their saddles and complexes (by up to 26 kJ/mol, or 39%, in a few tests in MP2).", "thermal_terms": "Ideal gases at 1 bar, of rigid rotors with unscaled harmonic vibrations, each in one conformer. The entropy of modes under about 100 cm⁻¹ is damped by Grimme's formula. All the methods share these terms.", "rates": "Transition-state theory from the free reactants over each saddle, with Eckart's tunnelling. That is in series with their meeting, as hard spheres 5 Å across, and with the products' parting, by detailed balance with such a meeting (or for a single product, with its falling apart at kT/h). They're forward rates, in the limit of high pressure, with any complex in a steady state. An error of 10 kJ/mol changes one eightfold at 300 °C. The shared entropies' error can be tenfold too, and isn't in the spread."}, "known_errors": ["Against measurements on small molecules, ωB97M-V missed three of our five marks. Its reaction enthalpies are off by 7 kJ/mol on average (8%) in 27 cases with no transition metal, which passed, and by 20 (24%) in 14 with one, which missed. Its 16 rates of abstraction are off threefold on average, which passed. Its 12 other rates are off twentyfold, and their changes between like cases by 106%, which missed. The worst are its only two of transition metals: Ti(NMe2)4 with NH3 is ten million times too slow, for no known reason, and Fe(CO)4 with H2, which changes spin, 20,000 times too fast. Its 20 activation energies are off by 7 kJ/mol (42%), which missed. In that order CCSD(T), which lacks that Ti case, is off by 6%, 16%, elevenfold, eightfold and 21%. Four more cases have no calculated rate. Nearly all the rates are of silanes and germanes, and none is of Mo, W, Ru, Rh or Ir, nor of an exchange between centres, a silylation, an addition to an oxo or a transfer of O.", "In 47 random cases with a rate, most of them small, a separate search from other random starts gave one over ten times higher in 1 (2%), by 300,000 times, and over ten times lower in 2.", "DFT refines only the potential's lowest saddle for a stage, unless that fails. "], "molecules": {"AlF3": {"spin": "singlet", "reacting_bonds": ["Al–F 1.64 Å, order 1.15"], "charges_e": ["Al +0.86"], "dipole_D": 0.0, "symmetry_number": 6}, "HBr": {"spin": "singlet", "reacting_bonds": ["H–Br 1.42 Å, order 0.99"], "dipole_D": 0.95, "symmetry_number": 1}, "AlBrF2": {"spin": "singlet", "reacting_bonds": ["Al–Br 2.21 Å, order 1.27"], "charges_e": ["Al +0.71"], "dipole_D": 0.61, "symmetry_number": 2}, "HF": {"spin": "singlet", "reacting_bonds": ["H–F 0.93 Å, order 0.97"], "dipole_D": 1.9, "symmetry_number": 1}}, "reaction_enthalpy_at_298_K_kJ_mol": {"ωB97M-V": 25.8, "PW6B95-D3(BJ)": 24.9, "PBE0-D3(BJ)": 19.3, "r²SCAN-D4": 27.1, "CCSD(T)": 27.8, "range": "8.5 kJ/mol, 34% of their mean size", "signs": "agree"}, "of_which_zero_point_kJ_mol": 4.8, "reaction_entropy_at_298_K_J_mol_K": 7.9, "ωB97M-V_reaction_free_energy_at_1_bar_kJ_mol": {"100 °C": 22.8, "200 °C": 22.0, "300 °C": 21.1, "400 °C": 20.2}, "paths": [{"whole_spin": "singlet", "tries": 192, "path": "The lowest found. A lower one may exist.", "stages": [{"saddle_between": "the reactants' complex and the products' complex, by descents in DFT", "imaginary_mode_cm-1": "690i", "enthalpy_over_the_free_reactants_at_298_K_kJ_mol": {"ωB97M-V": -20.0, "PW6B95-D3(BJ)": -21.8, "PBE0-D3(BJ)": -31.3, "r²SCAN-D4": -37.0, "CCSD(T)": -14.0, "range": "23.0 kJ/mol, 93% of their mean size", "signs": "agree"}, "of_which_zero_point_kJ_mol": 0.6, "entropy_at_298_K_J_mol_K": -134.0, "parting": ["Al–F 1.77 Å, order 0.75", "H–Br 1.62 Å, order 0.59"], "forming": ["Al–Br 2.45 Å, order 0.66", "H–F 1.29 Å, order 0.30"], "charge_on_the_first_reactants_atoms_e": -0.15, "structure_Å": "Al 0.00 0.00 0.00; F 0.28 1.18 1.28; F 1.05 -1.26 0.04; F -0.46 0.69 -1.42; Br -1.93 -0.42 1.45; H -0.80 0.70 1.78"}], "lowest_complexes_found": [{"what": "the reactants' complex", "enthalpy_over_the_free_reactants_at_298_K_kJ_mol": {"ωB97M-V": -45.3, "PW6B95-D3(BJ)": -46.5, "PBE0-D3(BJ)": -47.2, "r²SCAN-D4": -49.2, "range": "3.9 kJ/mol, 8% of their mean size", "signs": "agree"}, "entropy_at_298_K_J_mol_K": -108.6, "parting": ["Al–F 1.66 Å, order 1.07", "H–Br 1.43 Å, order 0.95"], "forming": ["Al–Br 2.60 Å, order 0.41", "H–F 2.67 Å, order 0.00"], "charge_on_the_first_reactants_atoms_e": -0.32}, {"what": "the products' complex", "enthalpy_over_the_free_reactants_at_298_K_kJ_mol": {"ωB97M-V": -37.0, "PW6B95-D3(BJ)": -36.0, "PBE0-D3(BJ)": -40.4, "r²SCAN-D4": -39.6, "range": "4.4 kJ/mol, 12% of their mean size", "signs": "agree"}, "entropy_at_298_K_J_mol_K": -111.4, "parting": ["Al–F 2.00 Å, order 0.40", "H–Br 3.87 Å, order 0.00"], "forming": ["Al–Br 2.23 Å, order 1.21", "H–F 0.95 Å, order 0.89"], "charge_on_the_first_reactants_atoms_e": -0.09}]}], "rates": {"°C": [100, 200, 300, 400], "log10_rate_constant_cm3_per_molecule_and_s": {"ωB97M-V": [-12.5, -11.8, -11.5, -11.5], "PW6B95-D3(BJ)": [-12.4, -11.6, -11.4, -11.4], "PBE0-D3(BJ)": [-11.6, -11.0, -10.7, -10.7], "r²SCAN-D4": [-12.7, -11.8, -11.2, -10.9], "CCSD(T)": [-12.8, -12.1, -11.9, -11.9], "range": [1.2, 1.1, 1.2, 1.2]}, "ωB97M-V_log10_chance_per_collision": [-3.0, -2.3, -2.1, -2.2], "ωB97M-V_limited_at_300_°C_by": "a saddle", "ωB97M-V_tunnelling_factor_at_the_highest_saddle": [1.0, 1.0, 1.0, 1.0]}, "doubts": ["Some of these results are doubtful; see the notes after them."], "notes_on_the_results": {"doubts": ["Its highest saddle lies below the free reactants in electronic energy, where transition-state theory overstates the rate. No barrier was sought on the way into the complex before it."]}, "run_times": ["search over shapes, conformers and spins, with the learned potential OrbMol-v2, 4 runs (2 to 4 atoms): 12 to 19 s each on 4 vCPUs (AMD EPYC, Intel Xeon).", "ωB97X-D3(BJ) relaxations and vibrations, and single points in four functionals, in PySCF, 4 runs (2 to 4 atoms): 10 to 125 s each on 4 vCPUs (AMD EPYC, Intel Xeon).", "search for a reaction's path, with the learned potential OrbMol-v2, 2 runs (6 atoms): 111 to 187 s each on 16 vCPUs (AMD EPYC).", "ωB97X-D3(BJ) saddle search and vibrations, and single points in four functionals, in PySCF (6 atoms): 505 s on 8 vCPUs (AMD EPYC).", "ωB97X-D3(BJ) relaxation of a complex, its vibrations, and single points in four functionals, in PySCF, 2 runs (6 atoms): 122 to 201 s each on 8 vCPUs (AMD EPYC, Intel Xeon).", "CCSD(T) in a triple-zeta basis, and MP2 in that and a quadruple-zeta one, in PySCF, 2 runs (4 to 6 atoms): 68 to 257 s each on 8 vCPUs (AMD EPYC).", "CCSD(T) in a triple-zeta basis, and MP2 in that and a quadruple-zeta one, in PySCF, 3 runs (2 to 4 atoms): 4 to 43 s each on 4 vCPUs (AMD EPYC)."]}